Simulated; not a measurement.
{"formula": "K2GeTe3O12", "space_group": "R-3m", "property": "Bader charges", "method": {"name": "r²SCAN, with Bader's analysis of the density", "program": "our DFT code", "known_error": "In our tests on over 100 crystals, our DFT code's and VASP's mean charges of an element differed by 0.01 e in the median, and by about 0.3 e at most, in perchlorates, where our DFT code's match a calculation with all the electrons."}, "notes": ["A Bader charge is not an oxidation state: in a salt it's usually smaller, and in an alloy it also counts how the atoms share the space.", "Our own script averages the atoms' charges, and gives any maximum of the density on a bond between two like atoms of a non-metal or metalloid to those atoms.", "The values leave out spin–orbit coupling.", "The remaining notes are on the crystal's structure and ground state.", "The gap in r²SCAN is typically 20 to 30% too narrow, by our tests."], "values": {"mean_charges_e": {"K": 0.91, "Ge": 2.63, "Te": 3.51, "O": -1.25}, "mean_basin_volumes_Å3": {"K": 21.9, "Ge": 5.9, "Te": 8.4, "O": 14.4}}, "structure": {"cell": {"a": 7.138, "c": 16.85}, "sites": [["K", "6c", 0, 0, 0.3654], ["Ge", "3a", 0, 0, 0], ["Te", "9d", 0.5, 0, 0.5], ["O", "18h", 0.1288, 0.8712, 0.9409], ["O", "18h", 0.1317, 0.8683, 0.1953]], "relaxed_in": "r²SCAN", "starting_structure": "a guess, made by putting other elements into another crystal's structure, and relaxing or resizing it with learned potentials"}, "ground_state": {"method": "r²SCAN", "program": "our DFT code", "energy_above_hull_meV_per_atom": 0, "magnetic_order": "none"}, "run_times": {"this_property": ["Our DFT code, r²SCAN single point with Bader charges (18 atoms, 196 k-points): 16 s on 4 vCPUs (AMD EPYC)."]}}